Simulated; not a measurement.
{"series": "Thermal ALD from Rh(acac)(CO)2 and N2H4", "what_changes": "the film or its face", "about": "These values are gathered from the members' own records, and the series may have further members that aren't given here. A pair of members is compared in the methods that have both. The methods disagree on it if two put it in opposite orders, each by more than any stated margin, and it's otherwise too close to tell if one is within that margin. Signs are counted likewise. A percentage is null where the mean size is within the margin. Agreement between methods doesn't show that they're right.", "quantities": [{"quantity": "the lowest temperature at which the film grows, limited or not, in K", "methods_and_checks": ["Our own mean-field simulations of thermal ALD on one face of the film, every 25 °C from 50 to 650 °C, with rate constants from plane-wave DFT: rev-vdW-DF2's structures and vibrations, and each functional's single points. Doses are 10 Pa of the precursor for 2 s and 100 Pa of each co-reactant for 10 s. optB88-vdW is close kin to rev-vdW-DF2, and RPBE has no dispersion, which can give a molecule a false barrier to landing. The model has only the film's own surface and buries free carbon only where a quantity says so, so it can miss the decomposition that ends a real window. It assumes that by-products never return, so that an uphill cycle can run, that a dose of Si or B limits itself, and that just one layer of a compound film can react in a cycle, and mixes freely. It also assumes that H and a co-reactant's own species don't crowd the precursor's, though in DFT's layers they do. Many windows rest on that, so a note gives rev-vdW-DF2's value with shared crowding where it differs. Each cycle has its own list of steps, whose choice can change a carbon-bearing precursor's growth hundreds of times, and decide whether there is any. A full layer can jam, since a step's products need their whole size in it, which can give a false lack of growth. Growth can be very sensitive to those sizes: making one residue 7% smaller cut one cycle's a hundredfold, and giving fragments that differ only in H their own sizes, in place of one, moved some onsets by over 200 K, in several functionals alike. Growth counts as the film's where it's near its composition, the precursor doesn't go on depositing with its residues, and no one foreign solid stays favoured, with over one atom a nm² of its foreign elements on the face, through all the doses (in unlimited growth, the precursor's) of the last cycle, or of most of the last ones where they swing. One usually is after some dose, so a real film may be impure. Growth doesn't count as self-limited where a longer dose of the precursor, or of a co-reactant with Al or Zn, was found to raise the deposit steeply, to several layers. All four functionals put every checked deposition from a halide, a carbonyl or RuO4 too far uphill, by about half of its enthalpy's mean size, so a lack of growth, or etching, may be false even where they agree. This model missed our pass mark against published processes (70% of each outcome right, and temperatures within 50 K, better than guessing their median and 75% in order). So did an earlier version, whose cases guided its changes. It ran at its own doses, on flat faces, and is fitted to no case, but wasn't built blind to any. Growth counted, self-limited or not, at any temperature that the paper tried, unless one foreign solid stayed favoured. The figures are rev-vdW-DF2's. Its new cases are too few for a pass. Of 6 processes that grew the metal, it grew it in 3, but all of those are just old cases with one more dose. In 6 that grew an oxide or a nitride, it grew no metal, but nothing else either. For 7 precursors, its temperatures of decomposition were a mean 219 K from the published ones (42% of the absolute temperature; +162 K with its sign), or 120 K (23%; +40 K) if their carbon can become graphite, against 85 K for guessing their median. Many of the published ones are only upper bounds, and one is disputed. On the old cases, which are no test of the changes, it grew the metal in 19 of the 24 that did (RPBE in 4, and rev-vdW-DF2 in 2 if every adsorbate crowds every other), and wrongly in 3 of the 11 that didn't. It was off by 78 K (16%; +58 K) in 18 lowest reported temperatures of growth, against 47 K for guessing, and by 267 K (50%; +255 K) in 8 of decomposition, or 126 K (24%; +37 K) with graphite, against 86 K. Temperatures outside 50 to 650 °C count as those ends, and without graphite 9 of the 15 precursors didn't decompose below 650 °C. Most of the processes that grew the metal burn the ligands of Ru, Rh or Ir, and none confirms the model's growth from a chloride, or of a silicide or an aluminide. The model also missed our pass mark on published processes for Co, Cu, Ni, Pt, W and four nitrides, with no silicide or aluminide among them. They were listed beforehand, but the model was then changed after runs on closely related cycles, and a few weren't calculated. In rev-vdW-DF2 it grew the metal in 13 of 15 that did (7 if every adsorbate crowds every other, and 4 in RPBE), though two of those were only a Cu precursor's own decomposition. The count stayed at 13 until more of nitrogen's steps were added, which made it 14, but that came after these results had been seen, so the gain is no test. It grew the metal in just 2 of 12 more that had been set aside as poorer tests. It grew a conducting nitride in 2 of 10 that did, and only from 450 °C. Of 28 that gave an oxide, another nitride or nothing, it wrongly grew the conductor in 11 (4 with that crowding), and nothing in 14. With O₂ or O₃ as the only co-reactant, all 12 processes of Co, Cu, Ni and W really gave oxides, but it gave the metal in 7. It was off by a mean 122 K (23% of the absolute temperature; +89 K with its sign) in 11 lowest reported temperatures of growth, most of all on the nitrides, against 79 K for guessing their median. In 11 temperatures of decomposition, many only bounds and none on Cu or Ni, it was off by 264 K (51%; +264 K), or 135 K (26%; +84 K) with graphite, against 66 K. Those figures count as 650 °C the 2 that didn't grow below that, and the 7 that didn't decompose (1 with graphite)."], "members": [{"member": "Rh(100)", "note": "With shared crowding, 748 K. The cycles already deposit from 623 K in rev-vdW-DF2 (solid C), 573 K in r²SCAN+rVV10 (solid C) and 623 K in optB88-vdW (solid C), and only the favouring of that solid keeps this from counting. How much of it would form wasn't calculated. The precursor's carbon has no sink in the model's main runs, so any that stays shuts the face, and limits the growth by assumption. A lack of deposition by the precursor alone, or a window's upper end, is therefore no sign that it's stable. In the other limit, if its carbon can also become graphite with no barrier, which may be too easy, the precursor alone first goes on depositing at 125 °C in rev-vdW-DF2. Only bare C atoms and chains become graphite, so any other fragments can jam the face, and delay that by over 100 K. Near or below the simulated amounts of C*, DFT's layers rebuild the face or react, so their saturation is unsure, and a real face may go on reacting.", "rev-vdW-DF2": 698.0, "r²SCAN+rVV10": 723.0, "optB88-vdW": 698.0, "RPBE": 723.0}, {"member": "Rh(111)", "note": "None up to 923 K in optB88-vdW. With shared crowding, none. The cycles already deposit from 498 K in rev-vdW-DF2 (solid C), 523 K in r²SCAN+rVV10 (solid C), 473 K in optB88-vdW (solid C) and 498 K in RPBE (solid C), and only the favouring of that solid keeps this from counting. How much of it would form wasn't calculated. At 275 °C rev-vdW-DF2 favours solid C after Rh(acac)(CO)2, by 1.16 eV an atom. The model keeps such atoms on top, for another dose to remove, so a real film may be less pure, or that solid. The precursor's carbon has no sink in the model's main runs, so any that stays shuts the face, and limits the growth by assumption. A lack of deposition by the precursor alone, or a window's upper end, is therefore no sign that it's stable. In the other limit, if its carbon can also become graphite with no barrier, which may be too easy, the precursor alone first goes on depositing at 150 °C in rev-vdW-DF2. Only bare C atoms and chains become graphite, so any other fragments can jam the face, and delay that by over 100 K.", "rev-vdW-DF2": 523.0, "r²SCAN+rVV10": 573.0, "RPBE": 548.0}, {"member": "Rh(211)", "note": "With shared crowding, 648 K. The cycles already deposit from 373 K in rev-vdW-DF2 (solid C), 423 K in r²SCAN+rVV10 (solid C), 398 K in optB88-vdW (solid C) and 498 K in RPBE (solid C), and only the favouring of that solid keeps this from counting. How much of it would form wasn't calculated. At 325 °C rev-vdW-DF2 favours solid C after Rh(acac)(CO)2, by 1.02 eV an atom. The model keeps such atoms on top, for another dose to remove, so a real film may be less pure, or that solid. In the model all sites are alike, and each fragment and top has the best place that was found, so on this face every site can act as the step's edge, and the terraces have no paths of their own. As the precursor lands, a ligand already lets go of much of its hold on the metal, so its binding includes that, and its first barriers aren't those of the whole molecule. Whether a search finds such a form is partly chance, and can make similar precursors' binding differ by over 2 eV. The precursor's carbon has no sink in the model's main runs, so any that stays shuts the face, and limits the growth by assumption. A lack of deposition by the precursor alone, or a window's upper end, is therefore no sign that it's stable. In the other limit, if its carbon can also become graphite with no barrier, which may be too easy, the precursor alone first goes on depositing at 125 °C in rev-vdW-DF2. Only bare C atoms and chains become graphite, so any other fragments can jam the face, and delay that by over 100 K.", "rev-vdW-DF2": 498.0, "r²SCAN+rVV10": 498.0, "optB88-vdW": 498.0, "RPBE": 523.0}], "agreement": {"margin": 25.0, "all methods but RPBE": {"on_each_member's_sign": {"agree": 3, "disagree": 0}, "on_each_pair's_order": {"agree": 2, "disagree": 0, "too_close_to_tell": 1}}, "all methods": {"on_each_member's_sign": {"agree": 3, "disagree": 0}, "on_each_pair's_order": {"agree": 2, "disagree": 0, "too_close_to_tell": 1}}, "r²SCAN+rVV10 against rev-vdW-DF2": {"on_each_member's_sign": {"agree": 3, "disagree": 0}, "on_each_pair's_order": {"agree": 2, "disagree": 0, "too_close_to_tell": 1}, "mean_difference": 25.0, "mean_absolute_difference_as_percent_of_the_mean_size": 4.4, "mean_absolute_difference_in_changes_between_members_as_percent_of_their_mean_size": 25.0}, "optB88-vdW against rev-vdW-DF2": {"on_each_member's_sign": {"agree": 2, "disagree": 0}, "on_each_pair's_order": {"agree": 1, "disagree": 0}, "mean_difference": 0.0, "mean_absolute_difference_as_percent_of_the_mean_size": 0.0, "mean_absolute_difference_in_changes_between_members_as_percent_of_their_mean_size": 0.0}, "RPBE against rev-vdW-DF2": {"on_each_member's_sign": {"agree": 3, "disagree": 0}, "on_each_pair's_order": {"agree": 2, "disagree": 0, "too_close_to_tell": 1}, "mean_difference": 25.0, "mean_absolute_difference_as_percent_of_the_mean_size": 4.4, "mean_absolute_difference_in_changes_between_members_as_percent_of_their_mean_size": 0.0}}}, {"quantity": "the lowest temperature at which one dose of the precursor by itself leaves a C atom a nm² in broken ligands, in K", "methods_and_checks": ["Our own mean-field simulations of thermal ALD on one face of the film, every 25 °C from 50 to 650 °C, with rate constants from plane-wave DFT: rev-vdW-DF2's structures and vibrations, and each functional's single points. Doses are 10 Pa of the precursor for 2 s and 100 Pa of each co-reactant for 10 s. optB88-vdW is close kin to rev-vdW-DF2, and RPBE has no dispersion, which can give a molecule a false barrier to landing. The model has only the film's own surface and buries free carbon only where a quantity says so, so it can miss the decomposition that ends a real window. It assumes that by-products never return, so that an uphill cycle can run, that a dose of Si or B limits itself, and that just one layer of a compound film can react in a cycle, and mixes freely. It also assumes that H and a co-reactant's own species don't crowd the precursor's, though in DFT's layers they do. Many windows rest on that, so a note gives rev-vdW-DF2's value with shared crowding where it differs. Each cycle has its own list of steps, whose choice can change a carbon-bearing precursor's growth hundreds of times, and decide whether there is any. A full layer can jam, since a step's products need their whole size in it, which can give a false lack of growth. Growth can be very sensitive to those sizes: making one residue 7% smaller cut one cycle's a hundredfold, and giving fragments that differ only in H their own sizes, in place of one, moved some onsets by over 200 K, in several functionals alike. Growth counts as the film's where it's near its composition, the precursor doesn't go on depositing with its residues, and no one foreign solid stays favoured, with over one atom a nm² of its foreign elements on the face, through all the doses (in unlimited growth, the precursor's) of the last cycle, or of most of the last ones where they swing. One usually is after some dose, so a real film may be impure. Growth doesn't count as self-limited where a longer dose of the precursor, or of a co-reactant with Al or Zn, was found to raise the deposit steeply, to several layers. All four functionals put every checked deposition from a halide, a carbonyl or RuO4 too far uphill, by about half of its enthalpy's mean size, so a lack of growth, or etching, may be false even where they agree. This model missed our pass mark against published processes (70% of each outcome right, and temperatures within 50 K, better than guessing their median and 75% in order). So did an earlier version, whose cases guided its changes. It ran at its own doses, on flat faces, and is fitted to no case, but wasn't built blind to any. Growth counted, self-limited or not, at any temperature that the paper tried, unless one foreign solid stayed favoured. The figures are rev-vdW-DF2's. Its new cases are too few for a pass. Of 6 processes that grew the metal, it grew it in 3, but all of those are just old cases with one more dose. In 6 that grew an oxide or a nitride, it grew no metal, but nothing else either. For 7 precursors, its temperatures of decomposition were a mean 219 K from the published ones (42% of the absolute temperature; +162 K with its sign), or 120 K (23%; +40 K) if their carbon can become graphite, against 85 K for guessing their median. Many of the published ones are only upper bounds, and one is disputed. On the old cases, which are no test of the changes, it grew the metal in 19 of the 24 that did (RPBE in 4, and rev-vdW-DF2 in 2 if every adsorbate crowds every other), and wrongly in 3 of the 11 that didn't. It was off by 78 K (16%; +58 K) in 18 lowest reported temperatures of growth, against 47 K for guessing, and by 267 K (50%; +255 K) in 8 of decomposition, or 126 K (24%; +37 K) with graphite, against 86 K. Temperatures outside 50 to 650 °C count as those ends, and without graphite 9 of the 15 precursors didn't decompose below 650 °C. Most of the processes that grew the metal burn the ligands of Ru, Rh or Ir, and none confirms the model's growth from a chloride, or of a silicide or an aluminide. The model also missed our pass mark on published processes for Co, Cu, Ni, Pt, W and four nitrides, with no silicide or aluminide among them. They were listed beforehand, but the model was then changed after runs on closely related cycles, and a few weren't calculated. In rev-vdW-DF2 it grew the metal in 13 of 15 that did (7 if every adsorbate crowds every other, and 4 in RPBE), though two of those were only a Cu precursor's own decomposition. The count stayed at 13 until more of nitrogen's steps were added, which made it 14, but that came after these results had been seen, so the gain is no test. It grew the metal in just 2 of 12 more that had been set aside as poorer tests. It grew a conducting nitride in 2 of 10 that did, and only from 450 °C. Of 28 that gave an oxide, another nitride or nothing, it wrongly grew the conductor in 11 (4 with that crowding), and nothing in 14. With O₂ or O₃ as the only co-reactant, all 12 processes of Co, Cu, Ni and W really gave oxides, but it gave the metal in 7. It was off by a mean 122 K (23% of the absolute temperature; +89 K with its sign) in 11 lowest reported temperatures of growth, most of all on the nitrides, against 79 K for guessing their median. In 11 temperatures of decomposition, many only bounds and none on Cu or Ni, it was off by 264 K (51%; +264 K), or 135 K (26%; +84 K) with graphite, against 66 K. Those figures count as 650 °C the 2 that didn't grow below that, and the 7 that didn't decompose (1 with graphite)."], "members": [{"member": "Rh(100)", "note": "Perhaps lower in rev-vdW-DF2, r²SCAN+rVV10, optB88-vdW and RPBE. The precursor's carbon has no sink in the model's main runs, so any that stays shuts the face, and limits the growth by assumption. A lack of deposition by the precursor alone, or a window's upper end, is therefore no sign that it's stable. In the other limit, if its carbon can also become graphite with no barrier, which may be too easy, the precursor alone first goes on depositing at 125 °C in rev-vdW-DF2. Only bare C atoms and chains become graphite, so any other fragments can jam the face, and delay that by over 100 K. Near or below the simulated amounts of C*, DFT's layers rebuild the face or react, so their saturation is unsure, and a real face may go on reacting.", "rev-vdW-DF2": 323.0, "r²SCAN+rVV10": 323.0, "optB88-vdW": 323.0, "RPBE": 323.0}, {"member": "Rh(111)", "note": "Perhaps lower in rev-vdW-DF2, r²SCAN+rVV10, optB88-vdW and RPBE. The precursor's carbon has no sink in the model's main runs, so any that stays shuts the face, and limits the growth by assumption. A lack of deposition by the precursor alone, or a window's upper end, is therefore no sign that it's stable. In the other limit, if its carbon can also become graphite with no barrier, which may be too easy, the precursor alone first goes on depositing at 150 °C in rev-vdW-DF2. Only bare C atoms and chains become graphite, so any other fragments can jam the face, and delay that by over 100 K.", "rev-vdW-DF2": 323.0, "r²SCAN+rVV10": 323.0, "optB88-vdW": 323.0, "RPBE": 323.0}, {"member": "Rh(211)", "note": "Perhaps lower in rev-vdW-DF2, r²SCAN+rVV10, optB88-vdW and RPBE. In the model all sites are alike, and each fragment and top has the best place that was found, so on this face every site can act as the step's edge, and the terraces have no paths of their own. As the precursor lands, a ligand already lets go of much of its hold on the metal, so its binding includes that, and its first barriers aren't those of the whole molecule. Whether a search finds such a form is partly chance, and can make similar precursors' binding differ by over 2 eV. The precursor's carbon has no sink in the model's main runs, so any that stays shuts the face, and limits the growth by assumption. A lack of deposition by the precursor alone, or a window's upper end, is therefore no sign that it's stable. In the other limit, if its carbon can also become graphite with no barrier, which may be too easy, the precursor alone first goes on depositing at 125 °C in rev-vdW-DF2. Only bare C atoms and chains become graphite, so any other fragments can jam the face, and delay that by over 100 K.", "rev-vdW-DF2": 323.0, "r²SCAN+rVV10": 323.0, "optB88-vdW": 323.0, "RPBE": 323.0}], "agreement": {"margin": 25.0, "all methods but RPBE": {"on_each_member's_sign": {"agree": 3, "disagree": 0}, "on_each_pair's_order": {"agree": 0, "disagree": 0, "too_close_to_tell": 3}}, "all methods": {"on_each_member's_sign": {"agree": 3, "disagree": 0}, "on_each_pair's_order": {"agree": 0, "disagree": 0, "too_close_to_tell": 3}}, "r²SCAN+rVV10 against rev-vdW-DF2": {"on_each_member's_sign": {"agree": 3, "disagree": 0}, "on_each_pair's_order": {"agree": 0, "disagree": 0, "too_close_to_tell": 3}, "mean_difference": 0.0, "mean_absolute_difference_as_percent_of_the_mean_size": 0.0, "mean_absolute_difference_in_changes_between_members_as_percent_of_their_mean_size": null}, "optB88-vdW against rev-vdW-DF2": {"on_each_member's_sign": {"agree": 3, "disagree": 0}, "on_each_pair's_order": {"agree": 0, "disagree": 0, "too_close_to_tell": 3}, "mean_difference": 0.0, "mean_absolute_difference_as_percent_of_the_mean_size": 0.0, "mean_absolute_difference_in_changes_between_members_as_percent_of_their_mean_size": null}, "RPBE against rev-vdW-DF2": {"on_each_member's_sign": {"agree": 3, "disagree": 0}, "on_each_pair's_order": {"agree": 0, "disagree": 0, "too_close_to_tell": 3}, "mean_difference": 0.0, "mean_absolute_difference_as_percent_of_the_mean_size": 0.0, "mean_absolute_difference_in_changes_between_members_as_percent_of_their_mean_size": null}}}, {"quantity": "the lowest temperature at which the precursor by itself goes on depositing if its carbon can also become graphite with no barrier, in K", "methods_and_checks": ["Our own mean-field simulations of thermal ALD on one face of the film, every 25 °C from 50 to 650 °C, with rate constants from plane-wave DFT: rev-vdW-DF2's structures and vibrations, and each functional's single points. Doses are 10 Pa of the precursor for 2 s and 100 Pa of each co-reactant for 10 s. optB88-vdW is close kin to rev-vdW-DF2, and RPBE has no dispersion, which can give a molecule a false barrier to landing. The model has only the film's own surface and buries free carbon only where a quantity says so, so it can miss the decomposition that ends a real window. It assumes that by-products never return, so that an uphill cycle can run, that a dose of Si or B limits itself, and that just one layer of a compound film can react in a cycle, and mixes freely. It also assumes that H and a co-reactant's own species don't crowd the precursor's, though in DFT's layers they do. Many windows rest on that, so a note gives rev-vdW-DF2's value with shared crowding where it differs. Each cycle has its own list of steps, whose choice can change a carbon-bearing precursor's growth hundreds of times, and decide whether there is any. A full layer can jam, since a step's products need their whole size in it, which can give a false lack of growth. Growth can be very sensitive to those sizes: making one residue 7% smaller cut one cycle's a hundredfold, and giving fragments that differ only in H their own sizes, in place of one, moved some onsets by over 200 K, in several functionals alike. Growth counts as the film's where it's near its composition, the precursor doesn't go on depositing with its residues, and no one foreign solid stays favoured, with over one atom a nm² of its foreign elements on the face, through all the doses (in unlimited growth, the precursor's) of the last cycle, or of most of the last ones where they swing. One usually is after some dose, so a real film may be impure. Growth doesn't count as self-limited where a longer dose of the precursor, or of a co-reactant with Al or Zn, was found to raise the deposit steeply, to several layers. All four functionals put every checked deposition from a halide, a carbonyl or RuO4 too far uphill, by about half of its enthalpy's mean size, so a lack of growth, or etching, may be false even where they agree. This model missed our pass mark against published processes (70% of each outcome right, and temperatures within 50 K, better than guessing their median and 75% in order). So did an earlier version, whose cases guided its changes. It ran at its own doses, on flat faces, and is fitted to no case, but wasn't built blind to any. Growth counted, self-limited or not, at any temperature that the paper tried, unless one foreign solid stayed favoured. The figures are rev-vdW-DF2's. Its new cases are too few for a pass. Of 6 processes that grew the metal, it grew it in 3, but all of those are just old cases with one more dose. In 6 that grew an oxide or a nitride, it grew no metal, but nothing else either. For 7 precursors, its temperatures of decomposition were a mean 219 K from the published ones (42% of the absolute temperature; +162 K with its sign), or 120 K (23%; +40 K) if their carbon can become graphite, against 85 K for guessing their median. Many of the published ones are only upper bounds, and one is disputed. On the old cases, which are no test of the changes, it grew the metal in 19 of the 24 that did (RPBE in 4, and rev-vdW-DF2 in 2 if every adsorbate crowds every other), and wrongly in 3 of the 11 that didn't. It was off by 78 K (16%; +58 K) in 18 lowest reported temperatures of growth, against 47 K for guessing, and by 267 K (50%; +255 K) in 8 of decomposition, or 126 K (24%; +37 K) with graphite, against 86 K. Temperatures outside 50 to 650 °C count as those ends, and without graphite 9 of the 15 precursors didn't decompose below 650 °C. Most of the processes that grew the metal burn the ligands of Ru, Rh or Ir, and none confirms the model's growth from a chloride, or of a silicide or an aluminide. The model also missed our pass mark on published processes for Co, Cu, Ni, Pt, W and four nitrides, with no silicide or aluminide among them. They were listed beforehand, but the model was then changed after runs on closely related cycles, and a few weren't calculated. In rev-vdW-DF2 it grew the metal in 13 of 15 that did (7 if every adsorbate crowds every other, and 4 in RPBE), though two of those were only a Cu precursor's own decomposition. The count stayed at 13 until more of nitrogen's steps were added, which made it 14, but that came after these results had been seen, so the gain is no test. It grew the metal in just 2 of 12 more that had been set aside as poorer tests. It grew a conducting nitride in 2 of 10 that did, and only from 450 °C. Of 28 that gave an oxide, another nitride or nothing, it wrongly grew the conductor in 11 (4 with that crowding), and nothing in 14. With O₂ or O₃ as the only co-reactant, all 12 processes of Co, Cu, Ni and W really gave oxides, but it gave the metal in 7. It was off by a mean 122 K (23% of the absolute temperature; +89 K with its sign) in 11 lowest reported temperatures of growth, most of all on the nitrides, against 79 K for guessing their median. In 11 temperatures of decomposition, many only bounds and none on Cu or Ni, it was off by 264 K (51%; +264 K), or 135 K (26%; +84 K) with graphite, against 66 K. Those figures count as 650 °C the 2 that didn't grow below that, and the 7 that didn't decompose (1 with graphite)."], "members": [{"member": "Rh(100)", "note": "The precursor's carbon has no sink in the model's main runs, so any that stays shuts the face, and limits the growth by assumption. A lack of deposition by the precursor alone, or a window's upper end, is therefore no sign that it's stable. In the other limit, if its carbon can also become graphite with no barrier, which may be too easy, the precursor alone first goes on depositing at 125 °C in rev-vdW-DF2. Only bare C atoms and chains become graphite, so any other fragments can jam the face, and delay that by over 100 K. Near or below the simulated amounts of C*, DFT's layers rebuild the face or react, so their saturation is unsure, and a real face may go on reacting.", "rev-vdW-DF2": 398.0, "r²SCAN+rVV10": 448.0, "optB88-vdW": 448.0, "RPBE": 398.0}, {"member": "Rh(111)", "note": "The precursor's carbon has no sink in the model's main runs, so any that stays shuts the face, and limits the growth by assumption. A lack of deposition by the precursor alone, or a window's upper end, is therefore no sign that it's stable. In the other limit, if its carbon can also become graphite with no barrier, which may be too easy, the precursor alone first goes on depositing at 150 °C in rev-vdW-DF2. Only bare C atoms and chains become graphite, so any other fragments can jam the face, and delay that by over 100 K.", "rev-vdW-DF2": 423.0, "r²SCAN+rVV10": 448.0, "optB88-vdW": 423.0, "RPBE": 423.0}, {"member": "Rh(211)", "note": "In the model all sites are alike, and each fragment and top has the best place that was found, so on this face every site can act as the step's edge, and the terraces have no paths of their own. As the precursor lands, a ligand already lets go of much of its hold on the metal, so its binding includes that, and its first barriers aren't those of the whole molecule. Whether a search finds such a form is partly chance, and can make similar precursors' binding differ by over 2 eV. The precursor's carbon has no sink in the model's main runs, so any that stays shuts the face, and limits the growth by assumption. A lack of deposition by the precursor alone, or a window's upper end, is therefore no sign that it's stable. In the other limit, if its carbon can also become graphite with no barrier, which may be too easy, the precursor alone first goes on depositing at 125 °C in rev-vdW-DF2. Only bare C atoms and chains become graphite, so any other fragments can jam the face, and delay that by over 100 K.", "rev-vdW-DF2": 398.0, "r²SCAN+rVV10": 423.0, "optB88-vdW": 423.0, "RPBE": 398.0}], "agreement": {"margin": 25.0, "all methods but RPBE": {"on_each_member's_sign": {"agree": 3, "disagree": 0}, "on_each_pair's_order": {"agree": 0, "disagree": 0, "too_close_to_tell": 3}}, "all methods": {"on_each_member's_sign": {"agree": 3, "disagree": 0}, "on_each_pair's_order": {"agree": 0, "disagree": 0, "too_close_to_tell": 3}}, "r²SCAN+rVV10 against rev-vdW-DF2": {"on_each_member's_sign": {"agree": 3, "disagree": 0}, "on_each_pair's_order": {"agree": 0, "disagree": 0, "too_close_to_tell": 3}, "mean_difference": 33.3, "mean_absolute_difference_as_percent_of_the_mean_size": 8.2, "mean_absolute_difference_in_changes_between_members_as_percent_of_their_mean_size": null}, "optB88-vdW against rev-vdW-DF2": {"on_each_member's_sign": {"agree": 3, "disagree": 0}, "on_each_pair's_order": {"agree": 0, "disagree": 0, "too_close_to_tell": 3}, "mean_difference": 25.0, "mean_absolute_difference_as_percent_of_the_mean_size": 6.2, "mean_absolute_difference_in_changes_between_members_as_percent_of_their_mean_size": null}, "RPBE against rev-vdW-DF2": {"on_each_member's_sign": {"agree": 3, "disagree": 0}, "on_each_pair's_order": {"agree": 0, "disagree": 0, "too_close_to_tell": 3}, "mean_difference": 0.0, "mean_absolute_difference_as_percent_of_the_mean_size": 0.0, "mean_absolute_difference_in_changes_between_members_as_percent_of_their_mean_size": null}}}, {"quantity": "the width of the film's window of self-limited growth up to 400 °C, in K (25 for each temperature in it)", "methods_and_checks": ["Our own mean-field simulations of thermal ALD on one face of the film, every 25 °C from 50 to 650 °C, with rate constants from plane-wave DFT: rev-vdW-DF2's structures and vibrations, and each functional's single points. Doses are 10 Pa of the precursor for 2 s and 100 Pa of each co-reactant for 10 s. optB88-vdW is close kin to rev-vdW-DF2, and RPBE has no dispersion, which can give a molecule a false barrier to landing. The model has only the film's own surface and buries free carbon only where a quantity says so, so it can miss the decomposition that ends a real window. It assumes that by-products never return, so that an uphill cycle can run, that a dose of Si or B limits itself, and that just one layer of a compound film can react in a cycle, and mixes freely. It also assumes that H and a co-reactant's own species don't crowd the precursor's, though in DFT's layers they do. Many windows rest on that, so a note gives rev-vdW-DF2's value with shared crowding where it differs. Each cycle has its own list of steps, whose choice can change a carbon-bearing precursor's growth hundreds of times, and decide whether there is any. A full layer can jam, since a step's products need their whole size in it, which can give a false lack of growth. Growth can be very sensitive to those sizes: making one residue 7% smaller cut one cycle's a hundredfold, and giving fragments that differ only in H their own sizes, in place of one, moved some onsets by over 200 K, in several functionals alike. Growth counts as the film's where it's near its composition, the precursor doesn't go on depositing with its residues, and no one foreign solid stays favoured, with over one atom a nm² of its foreign elements on the face, through all the doses (in unlimited growth, the precursor's) of the last cycle, or of most of the last ones where they swing. One usually is after some dose, so a real film may be impure. Growth doesn't count as self-limited where a longer dose of the precursor, or of a co-reactant with Al or Zn, was found to raise the deposit steeply, to several layers. All four functionals put every checked deposition from a halide, a carbonyl or RuO4 too far uphill, by about half of its enthalpy's mean size, so a lack of growth, or etching, may be false even where they agree. This model missed our pass mark against published processes (70% of each outcome right, and temperatures within 50 K, better than guessing their median and 75% in order). So did an earlier version, whose cases guided its changes. It ran at its own doses, on flat faces, and is fitted to no case, but wasn't built blind to any. Growth counted, self-limited or not, at any temperature that the paper tried, unless one foreign solid stayed favoured. The figures are rev-vdW-DF2's. Its new cases are too few for a pass. Of 6 processes that grew the metal, it grew it in 3, but all of those are just old cases with one more dose. In 6 that grew an oxide or a nitride, it grew no metal, but nothing else either. For 7 precursors, its temperatures of decomposition were a mean 219 K from the published ones (42% of the absolute temperature; +162 K with its sign), or 120 K (23%; +40 K) if their carbon can become graphite, against 85 K for guessing their median. Many of the published ones are only upper bounds, and one is disputed. On the old cases, which are no test of the changes, it grew the metal in 19 of the 24 that did (RPBE in 4, and rev-vdW-DF2 in 2 if every adsorbate crowds every other), and wrongly in 3 of the 11 that didn't. It was off by 78 K (16%; +58 K) in 18 lowest reported temperatures of growth, against 47 K for guessing, and by 267 K (50%; +255 K) in 8 of decomposition, or 126 K (24%; +37 K) with graphite, against 86 K. Temperatures outside 50 to 650 °C count as those ends, and without graphite 9 of the 15 precursors didn't decompose below 650 °C. Most of the processes that grew the metal burn the ligands of Ru, Rh or Ir, and none confirms the model's growth from a chloride, or of a silicide or an aluminide. The model also missed our pass mark on published processes for Co, Cu, Ni, Pt, W and four nitrides, with no silicide or aluminide among them. They were listed beforehand, but the model was then changed after runs on closely related cycles, and a few weren't calculated. In rev-vdW-DF2 it grew the metal in 13 of 15 that did (7 if every adsorbate crowds every other, and 4 in RPBE), though two of those were only a Cu precursor's own decomposition. The count stayed at 13 until more of nitrogen's steps were added, which made it 14, but that came after these results had been seen, so the gain is no test. It grew the metal in just 2 of 12 more that had been set aside as poorer tests. It grew a conducting nitride in 2 of 10 that did, and only from 450 °C. Of 28 that gave an oxide, another nitride or nothing, it wrongly grew the conductor in 11 (4 with that crowding), and nothing in 14. With O₂ or O₃ as the only co-reactant, all 12 processes of Co, Cu, Ni and W really gave oxides, but it gave the metal in 7. It was off by a mean 122 K (23% of the absolute temperature; +89 K with its sign) in 11 lowest reported temperatures of growth, most of all on the nitrides, against 79 K for guessing their median. In 11 temperatures of decomposition, many only bounds and none on Cu or Ni, it was off by 264 K (51%; +264 K), or 135 K (26%; +84 K) with graphite, against 66 K. Those figures count as 650 °C the 2 that didn't grow below that, and the 7 that didn't decompose (1 with graphite)."], "members": [{"member": "Rh(100)", "note": "The precursor's carbon has no sink in the model's main runs, so any that stays shuts the face, and limits the growth by assumption. A lack of deposition by the precursor alone, or a window's upper end, is therefore no sign that it's stable. In the other limit, if its carbon can also become graphite with no barrier, which may be too easy, the precursor alone first goes on depositing at 125 °C in rev-vdW-DF2. Only bare C atoms and chains become graphite, so any other fragments can jam the face, and delay that by over 100 K. Near or below the simulated amounts of C*, DFT's layers rebuild the face or react, so their saturation is unsure, and a real face may go on reacting.", "rev-vdW-DF2": 0.0, "r²SCAN+rVV10": 0.0, "optB88-vdW": 0.0, "RPBE": 0.0}, {"member": "Rh(111)", "note": "With shared crowding, 0 K. The precursor's own deposition leaves 0 K of rev-vdW-DF2's window if its carbon can also become graphite with no barrier. At 275 °C rev-vdW-DF2 favours solid C after Rh(acac)(CO)2, by 1.16 eV an atom. The model keeps such atoms on top, for another dose to remove, so a real film may be less pure, or that solid. The precursor's carbon has no sink in the model's main runs, so any that stays shuts the face, and limits the growth by assumption. A lack of deposition by the precursor alone, or a window's upper end, is therefore no sign that it's stable. In the other limit, if its carbon can also become graphite with no barrier, which may be too easy, the precursor alone first goes on depositing at 150 °C in rev-vdW-DF2. Only bare C atoms and chains become graphite, so any other fragments can jam the face, and delay that by over 100 K.", "optB88-vdW": 0.0, "RPBE": 150.0}, {"member": "Rh(211)", "note": "With shared crowding, 50 K. The precursor's own deposition leaves 0 K of rev-vdW-DF2's window if its carbon can also become graphite with no barrier. At 325 °C rev-vdW-DF2 favours solid C after Rh(acac)(CO)2, by 1.02 eV an atom. The model keeps such atoms on top, for another dose to remove, so a real film may be less pure, or that solid. In the model all sites are alike, and each fragment and top has the best place that was found, so on this face every site can act as the step's edge, and the terraces have no paths of their own. As the precursor lands, a ligand already lets go of much of its hold on the metal, so its binding includes that, and its first barriers aren't those of the whole molecule. Whether a search finds such a form is partly chance, and can make similar precursors' binding differ by over 2 eV. The precursor's carbon has no sink in the model's main runs, so any that stays shuts the face, and limits the growth by assumption. A lack of deposition by the precursor alone, or a window's upper end, is therefore no sign that it's stable. In the other limit, if its carbon can also become graphite with no barrier, which may be too easy, the precursor alone first goes on depositing at 125 °C in rev-vdW-DF2. Only bare C atoms and chains become graphite, so any other fragments can jam the face, and delay that by over 100 K.", "rev-vdW-DF2": 175.0, "r²SCAN+rVV10": 200.0, "optB88-vdW": 150.0, "RPBE": 175.0}]}]}